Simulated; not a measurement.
{"series": "Thermal ALD on Mo(321) with H2O", "what_changes": "the metal's precursor", "about": "These values are gathered from the members' own records, and the series may have further members that aren't given here. A pair of members is compared in the methods that have both. The methods disagree on it if two put it in opposite orders, each by more than any stated margin, and it's otherwise too close to tell if one is within that margin. Signs are counted likewise. A percentage is null where the mean size is within the margin. Agreement between methods doesn't show that they're right.", "quantities": [{"quantity": "the lowest temperature at which the film grows, limited or not, in K", "methods_and_checks": ["Our own mean-field simulations of thermal ALD on one face of the film, every 25 °C from 50 to 650 °C, with rate constants from plane-wave DFT: rev-vdW-DF2's structures and vibrations, and each functional's single points. The model has only the film's own surface and buries free carbon only where a quantity says so, so it can miss the decomposition that ends a real window. It assumes that by-products never return, so that an uphill cycle can run, that a dose of Si or B limits itself, and that just one layer of a compound film can react in a cycle, and mixes freely. It also assumes that H and a co-reactant's own species don't crowd the precursor's, though in DFT's layers they do. Many windows rest on that, so a note gives rev-vdW-DF2's value with shared crowding where it differs. Each cycle has its own list of steps, whose choice can change a carbon-bearing precursor's growth hundreds of times, and decide whether there is any. A full layer can jam, since a step's products need their whole size in it, which can give a false lack of growth. Growth can be very sensitive to those sizes: making one residue 7% smaller cut one cycle's a hundredfold, and giving fragments that differ only in H their own sizes, in place of one, moved some onsets by over 200 K, in several functionals alike. Growth counts as the film's where it's near its composition, the precursor doesn't go on depositing with its residues, and no one foreign solid stays favoured, with over one atom a nm² of its foreign elements on the face, through all the doses (in unlimited growth, the precursor's) of the last cycle, or of most of the last ones where they swing. One usually is after some dose, so a real film may be impure. Growth doesn't count as self-limited where a longer dose of the precursor, or of a co-reactant with Al or Zn, was found to raise the deposit steeply, to several layers. All four functionals put every checked deposition from a halide, a carbonyl or RuO4 too far uphill, by about half of its enthalpy's mean size, so a lack of growth, or etching, may be false even where they agree. This model missed our pass mark against published processes (70% of each outcome right, and temperatures within 50 K, better than guessing their median and 75% in order). So did an earlier version, whose cases guided its changes. It ran at its own doses, on flat faces, and is fitted to no case, but wasn't built blind to any. Growth counted, self-limited or not, at any temperature that the paper tried, unless one foreign solid stayed favoured. The figures are rev-vdW-DF2's. Its new cases are too few for a pass. Of 6 processes that grew the metal, it grew it in 3, but all of those are just old cases with one more dose. In 6 that grew an oxide or a nitride, it grew no metal, but nothing else either. For 7 precursors, its temperatures of decomposition were a mean 219 K from the published ones (42% of the absolute temperature; +162 K with its sign), or 120 K (23%; +40 K) if their carbon can become graphite, against 85 K for guessing their median. Many of the published ones are only upper bounds, and one is disputed. On the old cases, which are no test of the changes, it grew the metal in 19 of the 24 that did (RPBE in 4, and rev-vdW-DF2 in 2 if every adsorbate crowds every other), and wrongly in 3 of the 11 that didn't. It was off by 78 K (16%; +58 K) in 18 lowest reported temperatures of growth, against 47 K for guessing, and by 267 K (50%; +255 K) in 8 of decomposition, or 126 K (24%; +37 K) with graphite, against 86 K. Temperatures outside 50 to 650 °C count as those ends, and without graphite 9 of the 15 precursors didn't decompose below 650 °C. Most of the processes that grew the metal burn the ligands of Ru, Rh or Ir, and none confirms the model's growth from a chloride, or of a silicide or an aluminide. The model also missed our pass mark on published processes for Co, Cu, Ni, Pt, W and four nitrides, with no silicide or aluminide among them. They were listed beforehand, but the model was then changed after runs on closely related cycles, and a few weren't calculated. In rev-vdW-DF2 it grew the metal in 13 of 15 that did (7 if every adsorbate crowds every other, and 4 in RPBE), though two of those were only a Cu precursor's own decomposition. The count stayed at 13 until more of nitrogen's steps were added, which made it 14, but that came after these results had been seen, so the gain is no test. It grew the metal in just 2 of 12 more that had been set aside as poorer tests. It grew a conducting nitride in 2 of 10 that did, and only from 450 °C. Of 28 that gave an oxide, another nitride or nothing, it wrongly grew the conductor in 11 (4 with that crowding), and nothing in 14. With O₂ or O₃ as the only co-reactant, all 12 processes of Co, Cu, Ni and W really gave oxides, but it gave the metal in 7. It was off by a mean 122 K (23% of the absolute temperature; +89 K with its sign) in 11 lowest reported temperatures of growth, most of all on the nitrides, against 79 K for guessing their median. In 11 temperatures of decomposition, many only bounds and none on Cu or Ni, it was off by 264 K (51%; +264 K), or 135 K (26%; +84 K) with graphite, against 66 K. Those figures count as 650 °C the 2 that didn't grow below that, and the 7 that didn't decompose (1 with graphite)."], "members": [{"member": "Mo((CH3)3CN)2(N(CH3)2)2", "note": "None up to 923 K in RPBE. With shared crowding, none. How much of it would form wasn't calculated. At 375 °C rev-vdW-DF2 favours solid MoC after Mo((CH3)3CN)2(N(CH3)2)2, by 0.28 eV an atom; and MoO2 after H2O, by 0.39 eV an atom. The model keeps such atoms on top, for another dose to remove, so a real film may be less pure, or that solid. In the model all sites are alike, and each fragment and top has the best place that was found, so on this face every site can act as the step's edge, and the terraces have no paths of their own. The precursor's carbon has no sink in the model's main runs, so any that stays shuts the face, and limits the growth by assumption. A lack of deposition by the precursor alone, or a window's upper end, is therefore no sign that it's stable. In the other limit, if its carbon can also become graphite with no barrier, which may be too easy, the precursor alone first goes on depositing at 325 °C in rev-vdW-DF2. Near or below the simulated amounts of C* and O*, DFT's layers rebuild the face or react, so their saturation is unsure, and a real face may go on reacting.", "rev-vdW-DF2": 623.0, "optB88-vdW": 623.0}, {"member": "Mo(C6H6)2", "note": "None up to 923 K in RPBE. With shared crowding, none. How much of it would form wasn't calculated. At 375 °C rev-vdW-DF2 favours solid C after Mo(C6H6)2, by 0.42 eV an atom; and MoO2 after H2O, by 0.38 eV an atom. The model keeps such atoms on top, for another dose to remove, so a real film may be less pure, or that solid. In the model all sites are alike, and each fragment and top has the best place that was found, so on this face every site can act as the step's edge, and the terraces have no paths of their own. As the precursor lands, a ligand already lets go of much of its hold on the metal, so its binding includes that, and its first barriers aren't those of the whole molecule. Whether a search finds such a form is partly chance, and can make similar precursors' binding differ by over 2 eV. The precursor's carbon has no sink in the model's main runs, so any that stays shuts the face, and limits the growth by assumption. A lack of deposition by the precursor alone, or a window's upper end, is therefore no sign that it's stable. In the other limit, if its carbon can also become graphite with no barrier, which may be too easy, the precursor alone first goes on depositing at 150 °C in rev-vdW-DF2. Such swings need the model's uniform layer, and may not be real. Near or below the simulated amounts of C* and O*, DFT's layers rebuild the face or react, so their saturation is unsure, and a real face may go on reacting.", "r²SCAN+rVV10": 623.0}, {"member": "Mo(CH2CHCH2)Cp(CO)2", "note": "With shared crowding, none. How much of it would form wasn't calculated. At 375 °C rev-vdW-DF2 favours solid C after Mo(CH2CHCH2)Cp(CO)2, by 0.56 eV an atom; and MoO2 after H2O, by 0.38 eV an atom. The model keeps such atoms on top, for another dose to remove, so a real film may be less pure, or that solid. In the model all sites are alike, and each fragment and top has the best place that was found, so on this face every site can act as the step's edge, and the terraces have no paths of their own. As the precursor lands, a ligand already lets go of much of its hold on the metal, so its binding includes that, and its first barriers aren't those of the whole molecule. Whether a search finds such a form is partly chance, and can make similar precursors' binding differ by over 2 eV. The precursor's carbon has no sink in the model's main runs, so any that stays shuts the face, and limits the growth by assumption. A lack of deposition by the precursor alone, or a window's upper end, is therefore no sign that it's stable. In the other limit, if its carbon can also become graphite with no barrier, which may be too easy, the precursor alone first goes on depositing at 150 °C in rev-vdW-DF2. Near or below the simulated amounts of C* and O*, DFT's layers rebuild the face or react, so their saturation is unsure, and a real face may go on reacting.", "r²SCAN+rVV10": 623.0}, {"member": "Mo(CO)6", "note": "None up to 923 K in rev-vdW-DF2, r²SCAN+rVV10, optB88-vdW and RPBE. How much of it would form wasn't calculated. In the model all sites are alike, and each fragment and top has the best place that was found, so on this face every site can act as the step's edge, and the terraces have no paths of their own. The precursor's carbon has no sink in the model's main runs, so any that stays shuts the face, and limits the growth by assumption. A lack of deposition by the precursor alone, or a window's upper end, is therefore no sign that it's stable. Only thresholds tell the two apart, so it may still rise in step with the dose. Near or below the simulated amounts of C* and O*, DFT's layers rebuild the face or react, so their saturation is unsure, and a real face may go on reacting."}, {"member": "Mo(N(CH3)2)4", "note": "With shared crowding, none. The cycles already deposit from 573 K in rev-vdW-DF2 (solid MoO2), 548 K in r²SCAN+rVV10 (solid MoO2) and 573 K in optB88-vdW (solid MoO2), and only the favouring of that solid keeps this from counting. How much of it would form wasn't calculated. At 375 °C rev-vdW-DF2 favours solid MoC after Mo(N(CH3)2)4, by 0.31 eV an atom; and MoO2 after H2O, by 0.38 eV an atom. The model keeps such atoms on top, for another dose to remove, so a real film may be less pure, or that solid. In the model all sites are alike, and each fragment and top has the best place that was found, so on this face every site can act as the step's edge, and the terraces have no paths of their own. The precursor's carbon has no sink in the model's main runs, so any that stays shuts the face, and limits the growth by assumption. A lack of deposition by the precursor alone, or a window's upper end, is therefore no sign that it's stable. In the other limit, if its carbon can also become graphite with no barrier, which may be too easy, the precursor alone first goes on depositing at 300 °C in rev-vdW-DF2. Near or below the simulated amounts of C* and O*, DFT's layers rebuild the face or react, so their saturation is unsure, and a real face may go on reacting.", "rev-vdW-DF2": 623.0, "r²SCAN+rVV10": 673.0, "optB88-vdW": 623.0, "RPBE": 798.0}, {"member": "Mo(PhEt)2", "note": "Perhaps lower in RPBE. With shared crowding, none. How much of it would form wasn't calculated. At 375 °C rev-vdW-DF2 favours solid MoC after Mo(PhEt)2, by 0.31 eV an atom; and MoO2 after H2O, by 0.38 eV an atom. The model keeps such atoms on top, for another dose to remove, so a real film may be less pure, or that solid. In the model all sites are alike, and each fragment and top has the best place that was found, so on this face every site can act as the step's edge, and the terraces have no paths of their own. As the precursor lands, a ligand already lets go of much of its hold on the metal, so its binding includes that, and its first barriers aren't those of the whole molecule. Whether a search finds such a form is partly chance, and can make similar precursors' binding differ by over 2 eV. The precursor's carbon has no sink in the model's main runs, so any that stays shuts the face, and limits the growth by assumption. A lack of deposition by the precursor alone, or a window's upper end, is therefore no sign that it's stable. Growth counts as self-limited at 325 to 350 °C in RPBE, though it's unlimited at a lower temperature. Only thresholds tell the two apart, so it may still rise in step with the dose. Near or below the simulated amounts of C* and O*, DFT's layers rebuild the face or react, so their saturation is unsure, and a real face may go on reacting."}, {"member": "MoCl4", "note": "None up to 923 K in rev-vdW-DF2, r²SCAN+rVV10, optB88-vdW and RPBE. In the model all sites are alike, and each fragment and top has the best place that was found, so on this face every site can act as the step's edge, and the terraces have no paths of their own. Near or below the simulated amounts of O*, DFT's layers rebuild the face or react, so their saturation is unsure, and a real face may go on reacting."}, {"member": "MoCl5", "note": "None up to 923 K in rev-vdW-DF2, r²SCAN+rVV10, optB88-vdW and RPBE. In the model all sites are alike, and each fragment and top has the best place that was found, so on this face every site can act as the step's edge, and the terraces have no paths of their own. Up to 400 °C the film is etched as MoCl4 in only some functionals (250 to 400 °C in RPBE), so that may be their error. Near or below the simulated amounts of O*, DFT's layers rebuild the face or react, so their saturation is unsure, and a real face may go on reacting."}, {"member": "MoCp(CO)2(NO)", "note": "With shared crowding, none. How much of it would form wasn't calculated. At 375 °C rev-vdW-DF2 favours solid C after MoCp(CO)2(NO), by 0.77 eV an atom; and MoO2 after H2O, by 0.38 eV an atom. The model keeps such atoms on top, for another dose to remove, so a real film may be less pure, or that solid. In the model all sites are alike, and each fragment and top has the best place that was found, so on this face every site can act as the step's edge, and the terraces have no paths of their own. The precursor's carbon has no sink in the model's main runs, so any that stays shuts the face, and limits the growth by assumption. A lack of deposition by the precursor alone, or a window's upper end, is therefore no sign that it's stable. In the other limit, if its carbon can also become graphite with no barrier, which may be too easy, the precursor alone first goes on depositing at 525 °C in rev-vdW-DF2. Near or below the simulated amounts of C* and O*, DFT's layers rebuild the face or react, so their saturation is unsure, and a real face may go on reacting."}, {"member": "MoF6", "note": "None up to 923 K in rev-vdW-DF2, r²SCAN+rVV10, optB88-vdW and RPBE. In the model all sites are alike, and each fragment and top has the best place that was found, so on this face every site can act as the step's edge, and the terraces have no paths of their own. At 225 °C in RPBE the cycles don't settle, but swing, and their mean is given. Such swings need the model's uniform layer, and may not be real. Up to 400 °C the film is etched as MoF5 in only some functionals (250 to 375 °C in RPBE), so that may be their error. Up to 400 °C the film is etched as MoF4 in only some functionals (400 °C in RPBE), so that may be their error. Near or below the simulated amounts of O*, DFT's layers rebuild the face or react, so their saturation is unsure, and a real face may go on reacting."}, {"member": "MoH2Cp2", "note": "With shared crowding, none. How much of it would form wasn't calculated. At 375 °C rev-vdW-DF2 favours solid C after MoH2Cp2, by 0.64 eV an atom; and MoO2 after H2O, by 0.38 eV an atom. The model keeps such atoms on top, for another dose to remove, so a real film may be less pure, or that solid. In the model all sites are alike, and each fragment and top has the best place that was found, so on this face every site can act as the step's edge, and the terraces have no paths of their own. As the precursor lands, a ligand already lets go of much of its hold on the metal, so its binding includes that, and its first barriers aren't those of the whole molecule. Whether a search finds such a form is partly chance, and can make similar precursors' binding differ by over 2 eV. The precursor's carbon has no sink in the model's main runs, so any that stays shuts the face, and limits the growth by assumption. A lack of deposition by the precursor alone, or a window's upper end, is therefore no sign that it's stable. In the other limit, if its carbon can also become graphite with no barrier, which may be too easy, the precursor alone first goes on depositing at 150 °C in rev-vdW-DF2. Near or below the simulated amounts of C* and O*, DFT's layers rebuild the face or react, so their saturation is unsure, and a real face may go on reacting.", "r²SCAN+rVV10": 623.0, "RPBE": 673.0}, {"member": "MoO2(acac)2", "note": "None up to 923 K in rev-vdW-DF2, r²SCAN+rVV10, optB88-vdW and RPBE. In the model all sites are alike, and each fragment and top has the best place that was found, so on this face every site can act as the step's edge, and the terraces have no paths of their own. As the precursor lands, a ligand already lets go of much of its hold on the metal, so its binding includes that, and its first barriers aren't those of the whole molecule. Whether a search finds such a form is partly chance, and can make similar precursors' binding differ by over 2 eV. The precursor's carbon has no sink in the model's main runs, so any that stays shuts the face, and limits the growth by assumption. A lack of deposition by the precursor alone, or a window's upper end, is therefore no sign that it's stable. In the other limit, if its carbon can also become graphite with no barrier, which may be too easy, the precursor alone first goes on depositing at 500 °C in rev-vdW-DF2. Near or below the simulated amounts of C* and O*, DFT's layers rebuild the face or react, so their saturation is unsure, and a real face may go on reacting."}, {"member": "MoO2Br2", "note": "None up to 923 K in rev-vdW-DF2, r²SCAN+rVV10, optB88-vdW and RPBE. In the model all sites are alike, and each fragment and top has the best place that was found, so on this face every site can act as the step's edge, and the terraces have no paths of their own. Near or below the simulated amounts of O*, DFT's layers rebuild the face or react, so their saturation is unsure, and a real face may go on reacting."}, {"member": "MoO2Cl2", "note": "None up to 923 K in rev-vdW-DF2, r²SCAN+rVV10, optB88-vdW and RPBE. In the model all sites are alike, and each fragment and top has the best place that was found, so on this face every site can act as the step's edge, and the terraces have no paths of their own. Near or below the simulated amounts of O*, DFT's layers rebuild the face or react, so their saturation is unsure, and a real face may go on reacting."}, {"member": "MoO2I2", "note": "None up to 923 K in rev-vdW-DF2, r²SCAN+rVV10, optB88-vdW and RPBE. In RPBE it may lie at a temperature above 673 K whose equations couldn't be integrated. In the model all sites are alike, and each fragment and top has the best place that was found, so on this face every site can act as the step's edge, and the terraces have no paths of their own. MoO3 leaves as fast as its vapour pressure in the model allows at 650 °C in rev-vdW-DF2. That rate is an upper bound, and the pressure can be several powers of ten off, so any etching, onset or end of growth there is unsure. In rev-vdW-DF2 MoO2I2's dose is over 10,000 times its vapour pressure at 50 to 75 °C, so it would probably just condense there. The model doesn't let it, so any growth there may be false. Near or below the simulated amounts of O*, DFT's layers rebuild the face or react, so their saturation is unsure, and a real face may go on reacting."}, {"member": "MoOCl4", "note": "None up to 923 K in rev-vdW-DF2, r²SCAN+rVV10, optB88-vdW and RPBE. In the model all sites are alike, and each fragment and top has the best place that was found, so on this face every site can act as the step's edge, and the terraces have no paths of their own. Up to 400 °C the film is etched as MoO2Cl2 in only some functionals (200 °C in RPBE), so that may be their error. Up to 400 °C the film is etched as MoOCl3 in only some functionals (225 to 400 °C in RPBE), so that may be their error. Near or below the simulated amounts of O*, DFT's layers rebuild the face or react, so their saturation is unsure, and a real face may go on reacting."}]}, {"quantity": "the lowest temperature at which the precursor by itself goes on depositing its metal, or a carbide, nitride, oxide or phosphide of it, in K", "methods_and_checks": ["Our own mean-field simulations of thermal ALD on one face of the film, every 25 °C from 50 to 650 °C, with rate constants from plane-wave DFT: rev-vdW-DF2's structures and vibrations, and each functional's single points. The model has only the film's own surface and buries free carbon only where a quantity says so, so it can miss the decomposition that ends a real window. It assumes that by-products never return, so that an uphill cycle can run, that a dose of Si or B limits itself, and that just one layer of a compound film can react in a cycle, and mixes freely. It also assumes that H and a co-reactant's own species don't crowd the precursor's, though in DFT's layers they do. Many windows rest on that, so a note gives rev-vdW-DF2's value with shared crowding where it differs. Each cycle has its own list of steps, whose choice can change a carbon-bearing precursor's growth hundreds of times, and decide whether there is any. A full layer can jam, since a step's products need their whole size in it, which can give a false lack of growth. Growth can be very sensitive to those sizes: making one residue 7% smaller cut one cycle's a hundredfold, and giving fragments that differ only in H their own sizes, in place of one, moved some onsets by over 200 K, in several functionals alike. Growth counts as the film's where it's near its composition, the precursor doesn't go on depositing with its residues, and no one foreign solid stays favoured, with over one atom a nm² of its foreign elements on the face, through all the doses (in unlimited growth, the precursor's) of the last cycle, or of most of the last ones where they swing. One usually is after some dose, so a real film may be impure. Growth doesn't count as self-limited where a longer dose of the precursor, or of a co-reactant with Al or Zn, was found to raise the deposit steeply, to several layers. All four functionals put every checked deposition from a halide, a carbonyl or RuO4 too far uphill, by about half of its enthalpy's mean size, so a lack of growth, or etching, may be false even where they agree. This model missed our pass mark against published processes (70% of each outcome right, and temperatures within 50 K, better than guessing their median and 75% in order). So did an earlier version, whose cases guided its changes. It ran at its own doses, on flat faces, and is fitted to no case, but wasn't built blind to any. Growth counted, self-limited or not, at any temperature that the paper tried, unless one foreign solid stayed favoured. The figures are rev-vdW-DF2's. Its new cases are too few for a pass. Of 6 processes that grew the metal, it grew it in 3, but all of those are just old cases with one more dose. In 6 that grew an oxide or a nitride, it grew no metal, but nothing else either. For 7 precursors, its temperatures of decomposition were a mean 219 K from the published ones (42% of the absolute temperature; +162 K with its sign), or 120 K (23%; +40 K) if their carbon can become graphite, against 85 K for guessing their median. Many of the published ones are only upper bounds, and one is disputed. On the old cases, which are no test of the changes, it grew the metal in 19 of the 24 that did (RPBE in 4, and rev-vdW-DF2 in 2 if every adsorbate crowds every other), and wrongly in 3 of the 11 that didn't. It was off by 78 K (16%; +58 K) in 18 lowest reported temperatures of growth, against 47 K for guessing, and by 267 K (50%; +255 K) in 8 of decomposition, or 126 K (24%; +37 K) with graphite, against 86 K. Temperatures outside 50 to 650 °C count as those ends, and without graphite 9 of the 15 precursors didn't decompose below 650 °C. Most of the processes that grew the metal burn the ligands of Ru, Rh or Ir, and none confirms the model's growth from a chloride, or of a silicide or an aluminide. The model also missed our pass mark on published processes for Co, Cu, Ni, Pt, W and four nitrides, with no silicide or aluminide among them. They were listed beforehand, but the model was then changed after runs on closely related cycles, and a few weren't calculated. In rev-vdW-DF2 it grew the metal in 13 of 15 that did (7 if every adsorbate crowds every other, and 4 in RPBE), though two of those were only a Cu precursor's own decomposition. The count stayed at 13 until more of nitrogen's steps were added, which made it 14, but that came after these results had been seen, so the gain is no test. It grew the metal in just 2 of 12 more that had been set aside as poorer tests. It grew a conducting nitride in 2 of 10 that did, and only from 450 °C. Of 28 that gave an oxide, another nitride or nothing, it wrongly grew the conductor in 11 (4 with that crowding), and nothing in 14. With O₂ or O₃ as the only co-reactant, all 12 processes of Co, Cu, Ni and W really gave oxides, but it gave the metal in 7. It was off by a mean 122 K (23% of the absolute temperature; +89 K with its sign) in 11 lowest reported temperatures of growth, most of all on the nitrides, against 79 K for guessing their median. In 11 temperatures of decomposition, many only bounds and none on Cu or Ni, it was off by 264 K (51%; +264 K), or 135 K (26%; +84 K) with graphite, against 66 K. Those figures count as 650 °C the 2 that didn't grow below that, and the 7 that didn't decompose (1 with graphite)."], "members": [{"member": "Mo((CH3)3CN)2(N(CH3)2)2", "note": "No temperature can be given in rev-vdW-DF2, r²SCAN+rVV10, optB88-vdW and RPBE. In the model all sites are alike, and each fragment and top has the best place that was found, so on this face every site can act as the step's edge, and the terraces have no paths of their own. The precursor's carbon has no sink in the model's main runs, so any that stays shuts the face, and limits the growth by assumption. A lack of deposition by the precursor alone, or a window's upper end, is therefore no sign that it's stable. In the other limit, if its carbon can also become graphite with no barrier, which may be too easy, the precursor alone first goes on depositing at 325 °C in rev-vdW-DF2. Near or below the simulated amounts of C*, DFT's layers rebuild the face or react, so their saturation is unsure, and a real face may go on reacting."}, {"member": "Mo(C6H6)2", "note": "No temperature can be given in rev-vdW-DF2 and r²SCAN+rVV10. In the model all sites are alike, and each fragment and top has the best place that was found, so on this face every site can act as the step's edge, and the terraces have no paths of their own. As the precursor lands, a ligand already lets go of much of its hold on the metal, so its binding includes that, and its first barriers aren't those of the whole molecule. Whether a search finds such a form is partly chance, and can make similar precursors' binding differ by over 2 eV. The precursor's carbon has no sink in the model's main runs, so any that stays shuts the face, and limits the growth by assumption. A lack of deposition by the precursor alone, or a window's upper end, is therefore no sign that it's stable. In the other limit, if its carbon can also become graphite with no barrier, which may be too easy, the precursor alone first goes on depositing at 150 °C in rev-vdW-DF2. Near or below the simulated amounts of C*, DFT's layers rebuild the face or react, so their saturation is unsure, and a real face may go on reacting."}, {"member": "Mo(CH2CHCH2)Cp(CO)2", "note": "No temperature can be given in rev-vdW-DF2, r²SCAN+rVV10, optB88-vdW and RPBE. In the model all sites are alike, and each fragment and top has the best place that was found, so on this face every site can act as the step's edge, and the terraces have no paths of their own. As the precursor lands, a ligand already lets go of much of its hold on the metal, so its binding includes that, and its first barriers aren't those of the whole molecule. Whether a search finds such a form is partly chance, and can make similar precursors' binding differ by over 2 eV. The precursor's carbon has no sink in the model's main runs, so any that stays shuts the face, and limits the growth by assumption. A lack of deposition by the precursor alone, or a window's upper end, is therefore no sign that it's stable. In the other limit, if its carbon can also become graphite with no barrier, which may be too easy, the precursor alone first goes on depositing at 150 °C in rev-vdW-DF2. Near or below the simulated amounts of C* and O*, DFT's layers rebuild the face or react, so their saturation is unsure, and a real face may go on reacting."}, {"member": "Mo(CO)6", "note": "Perhaps lower in RPBE. In the model all sites are alike, and each fragment and top has the best place that was found, so on this face every site can act as the step's edge, and the terraces have no paths of their own. The precursor's carbon has no sink in the model's main runs, so any that stays shuts the face, and limits the growth by assumption. A lack of deposition by the precursor alone, or a window's upper end, is therefore no sign that it's stable. Near or below the simulated amounts of C* and O*, DFT's layers rebuild the face or react, so their saturation is unsure, and a real face may go on reacting."}, {"member": "Mo(N(CH3)2)4", "note": "No temperature can be given in rev-vdW-DF2, r²SCAN+rVV10, optB88-vdW and RPBE. In the model all sites are alike, and each fragment and top has the best place that was found, so on this face every site can act as the step's edge, and the terraces have no paths of their own. The precursor's carbon has no sink in the model's main runs, so any that stays shuts the face, and limits the growth by assumption. A lack of deposition by the precursor alone, or a window's upper end, is therefore no sign that it's stable. In the other limit, if its carbon can also become graphite with no barrier, which may be too easy, the precursor alone first goes on depositing at 300 °C in rev-vdW-DF2. Near or below the simulated amounts of C*, DFT's layers rebuild the face or react, so their saturation is unsure, and a real face may go on reacting."}, {"member": "Mo(PhEt)2", "note": "No temperature can be given in rev-vdW-DF2 and r²SCAN+rVV10. Perhaps lower in RPBE. In the model all sites are alike, and each fragment and top has the best place that was found, so on this face every site can act as the step's edge, and the terraces have no paths of their own. As the precursor lands, a ligand already lets go of much of its hold on the metal, so its binding includes that, and its first barriers aren't those of the whole molecule. Whether a search finds such a form is partly chance, and can make similar precursors' binding differ by over 2 eV. The precursor's carbon has no sink in the model's main runs, so any that stays shuts the face, and limits the growth by assumption. A lack of deposition by the precursor alone, or a window's upper end, is therefore no sign that it's stable. Near or below the simulated amounts of C*, DFT's layers rebuild the face or react, so their saturation is unsure, and a real face may go on reacting."}, {"member": "MoCl4", "note": "None up to 923 K in rev-vdW-DF2, r²SCAN+rVV10, optB88-vdW and RPBE. In the model all sites are alike, and each fragment and top has the best place that was found, so on this face every site can act as the step's edge, and the terraces have no paths of their own."}, {"member": "MoCl5", "note": "None up to 923 K in rev-vdW-DF2, r²SCAN+rVV10, optB88-vdW and RPBE. In the model all sites are alike, and each fragment and top has the best place that was found, so on this face every site can act as the step's edge, and the terraces have no paths of their own."}, {"member": "MoCp(CO)2(NO)", "note": "No temperature can be given in rev-vdW-DF2, r²SCAN+rVV10, optB88-vdW and RPBE. In the model all sites are alike, and each fragment and top has the best place that was found, so on this face every site can act as the step's edge, and the terraces have no paths of their own. The precursor's carbon has no sink in the model's main runs, so any that stays shuts the face, and limits the growth by assumption. A lack of deposition by the precursor alone, or a window's upper end, is therefore no sign that it's stable. In the other limit, if its carbon can also become graphite with no barrier, which may be too easy, the precursor alone first goes on depositing at 525 °C in rev-vdW-DF2. Near or below the simulated amounts of C* and O*, DFT's layers rebuild the face or react, so their saturation is unsure, and a real face may go on reacting."}, {"member": "MoF6", "note": "None up to 923 K in rev-vdW-DF2, r²SCAN+rVV10, optB88-vdW and RPBE. In the model all sites are alike, and each fragment and top has the best place that was found, so on this face every site can act as the step's edge, and the terraces have no paths of their own."}, {"member": "MoH2Cp2", "note": "No temperature can be given in rev-vdW-DF2, r²SCAN+rVV10, optB88-vdW and RPBE. In the model all sites are alike, and each fragment and top has the best place that was found, so on this face every site can act as the step's edge, and the terraces have no paths of their own. As the precursor lands, a ligand already lets go of much of its hold on the metal, so its binding includes that, and its first barriers aren't those of the whole molecule. Whether a search finds such a form is partly chance, and can make similar precursors' binding differ by over 2 eV. The precursor's carbon has no sink in the model's main runs, so any that stays shuts the face, and limits the growth by assumption. A lack of deposition by the precursor alone, or a window's upper end, is therefore no sign that it's stable. In the other limit, if its carbon can also become graphite with no barrier, which may be too easy, the precursor alone first goes on depositing at 150 °C in rev-vdW-DF2. Near or below the simulated amounts of C*, DFT's layers rebuild the face or react, so their saturation is unsure, and a real face may go on reacting."}, {"member": "MoO2(acac)2", "note": "No temperature can be given in rev-vdW-DF2, r²SCAN+rVV10, optB88-vdW and RPBE. In the model all sites are alike, and each fragment and top has the best place that was found, so on this face every site can act as the step's edge, and the terraces have no paths of their own. As the precursor lands, a ligand already lets go of much of its hold on the metal, so its binding includes that, and its first barriers aren't those of the whole molecule. Whether a search finds such a form is partly chance, and can make similar precursors' binding differ by over 2 eV. The precursor's carbon has no sink in the model's main runs, so any that stays shuts the face, and limits the growth by assumption. A lack of deposition by the precursor alone, or a window's upper end, is therefore no sign that it's stable. In the other limit, if its carbon can also become graphite with no barrier, which may be too easy, the precursor alone first goes on depositing at 500 °C in rev-vdW-DF2. Near or below the simulated amounts of C* and O*, DFT's layers rebuild the face or react, so their saturation is unsure, and a real face may go on reacting."}, {"member": "MoO2Br2", "note": "None up to 923 K in rev-vdW-DF2, r²SCAN+rVV10, optB88-vdW and RPBE. In the model all sites are alike, and each fragment and top has the best place that was found, so on this face every site can act as the step's edge, and the terraces have no paths of their own. Near or below the simulated amounts of O*, DFT's layers rebuild the face or react, so their saturation is unsure, and a real face may go on reacting."}, {"member": "MoO2Cl2", "note": "None up to 923 K in rev-vdW-DF2, r²SCAN+rVV10, optB88-vdW and RPBE. In the model all sites are alike, and each fragment and top has the best place that was found, so on this face every site can act as the step's edge, and the terraces have no paths of their own. Near or below the simulated amounts of O*, DFT's layers rebuild the face or react, so their saturation is unsure, and a real face may go on reacting."}, {"member": "MoO2I2", "note": "None up to 923 K in r²SCAN+rVV10 and RPBE. In RPBE it may lie at a temperature above 673 K whose equations couldn't be integrated. In the model all sites are alike, and each fragment and top has the best place that was found, so on this face every site can act as the step's edge, and the terraces have no paths of their own. MoO3 leaves as fast as its vapour pressure in the model allows at 650 °C in rev-vdW-DF2. That rate is an upper bound, and the pressure can be several powers of ten off, so any etching, onset or end of growth there is unsure. In rev-vdW-DF2 MoO2I2's dose is over 10,000 times its vapour pressure at 50 to 75 °C, so it would probably just condense there. The model doesn't let it, so any growth there may be false. Near or below the simulated amounts of O*, DFT's layers rebuild the face or react, so their saturation is unsure, and a real face may go on reacting."}, {"member": "MoOCl4", "note": "None up to 923 K in rev-vdW-DF2, r²SCAN+rVV10, optB88-vdW and RPBE. In the model all sites are alike, and each fragment and top has the best place that was found, so on this face every site can act as the step's edge, and the terraces have no paths of their own. Near or below the simulated amounts of O*, DFT's layers rebuild the face or react, so their saturation is unsure, and a real face may go on reacting."}]}, {"quantity": "the lowest temperature at which one dose of the precursor by itself leaves a C atom a nm² in broken ligands, in K", "methods_and_checks": ["Our own mean-field simulations of thermal ALD on one face of the film, every 25 °C from 50 to 650 °C, with rate constants from plane-wave DFT: rev-vdW-DF2's structures and vibrations, and each functional's single points. The model has only the film's own surface and buries free carbon only where a quantity says so, so it can miss the decomposition that ends a real window. It assumes that by-products never return, so that an uphill cycle can run, that a dose of Si or B limits itself, and that just one layer of a compound film can react in a cycle, and mixes freely. It also assumes that H and a co-reactant's own species don't crowd the precursor's, though in DFT's layers they do. Many windows rest on that, so a note gives rev-vdW-DF2's value with shared crowding where it differs. Each cycle has its own list of steps, whose choice can change a carbon-bearing precursor's growth hundreds of times, and decide whether there is any. A full layer can jam, since a step's products need their whole size in it, which can give a false lack of growth. Growth can be very sensitive to those sizes: making one residue 7% smaller cut one cycle's a hundredfold, and giving fragments that differ only in H their own sizes, in place of one, moved some onsets by over 200 K, in several functionals alike. Growth counts as the film's where it's near its composition, the precursor doesn't go on depositing with its residues, and no one foreign solid stays favoured, with over one atom a nm² of its foreign elements on the face, through all the doses (in unlimited growth, the precursor's) of the last cycle, or of most of the last ones where they swing. One usually is after some dose, so a real film may be impure. Growth doesn't count as self-limited where a longer dose of the precursor, or of a co-reactant with Al or Zn, was found to raise the deposit steeply, to several layers. All four functionals put every checked deposition from a halide, a carbonyl or RuO4 too far uphill, by about half of its enthalpy's mean size, so a lack of growth, or etching, may be false even where they agree. This model missed our pass mark against published processes (70% of each outcome right, and temperatures within 50 K, better than guessing their median and 75% in order). So did an earlier version, whose cases guided its changes. It ran at its own doses, on flat faces, and is fitted to no case, but wasn't built blind to any. Growth counted, self-limited or not, at any temperature that the paper tried, unless one foreign solid stayed favoured. The figures are rev-vdW-DF2's. Its new cases are too few for a pass. Of 6 processes that grew the metal, it grew it in 3, but all of those are just old cases with one more dose. In 6 that grew an oxide or a nitride, it grew no metal, but nothing else either. For 7 precursors, its temperatures of decomposition were a mean 219 K from the published ones (42% of the absolute temperature; +162 K with its sign), or 120 K (23%; +40 K) if their carbon can become graphite, against 85 K for guessing their median. Many of the published ones are only upper bounds, and one is disputed. On the old cases, which are no test of the changes, it grew the metal in 19 of the 24 that did (RPBE in 4, and rev-vdW-DF2 in 2 if every adsorbate crowds every other), and wrongly in 3 of the 11 that didn't. It was off by 78 K (16%; +58 K) in 18 lowest reported temperatures of growth, against 47 K for guessing, and by 267 K (50%; +255 K) in 8 of decomposition, or 126 K (24%; +37 K) with graphite, against 86 K. Temperatures outside 50 to 650 °C count as those ends, and without graphite 9 of the 15 precursors didn't decompose below 650 °C. Most of the processes that grew the metal burn the ligands of Ru, Rh or Ir, and none confirms the model's growth from a chloride, or of a silicide or an aluminide. The model also missed our pass mark on published processes for Co, Cu, Ni, Pt, W and four nitrides, with no silicide or aluminide among them. They were listed beforehand, but the model was then changed after runs on closely related cycles, and a few weren't calculated. In rev-vdW-DF2 it grew the metal in 13 of 15 that did (7 if every adsorbate crowds every other, and 4 in RPBE), though two of those were only a Cu precursor's own decomposition. The count stayed at 13 until more of nitrogen's steps were added, which made it 14, but that came after these results had been seen, so the gain is no test. It grew the metal in just 2 of 12 more that had been set aside as poorer tests. It grew a conducting nitride in 2 of 10 that did, and only from 450 °C. Of 28 that gave an oxide, another nitride or nothing, it wrongly grew the conductor in 11 (4 with that crowding), and nothing in 14. With O₂ or O₃ as the only co-reactant, all 12 processes of Co, Cu, Ni and W really gave oxides, but it gave the metal in 7. It was off by a mean 122 K (23% of the absolute temperature; +89 K with its sign) in 11 lowest reported temperatures of growth, most of all on the nitrides, against 79 K for guessing their median. In 11 temperatures of decomposition, many only bounds and none on Cu or Ni, it was off by 264 K (51%; +264 K), or 135 K (26%; +84 K) with graphite, against 66 K. Those figures count as 650 °C the 2 that didn't grow below that, and the 7 that didn't decompose (1 with graphite)."], "members": [{"member": "Mo((CH3)3CN)2(N(CH3)2)2", "note": "Perhaps lower in rev-vdW-DF2, r²SCAN+rVV10, optB88-vdW and RPBE. In the model all sites are alike, and each fragment and top has the best place that was found, so on this face every site can act as the step's edge, and the terraces have no paths of their own. The precursor's carbon has no sink in the model's main runs, so any that stays shuts the face, and limits the growth by assumption. A lack of deposition by the precursor alone, or a window's upper end, is therefore no sign that it's stable. In the other limit, if its carbon can also become graphite with no barrier, which may be too easy, the precursor alone first goes on depositing at 325 °C in rev-vdW-DF2. Near or below the simulated amounts of C*, DFT's layers rebuild the face or react, so their saturation is unsure, and a real face may go on reacting."}, {"member": "Mo(C6H6)2", "note": "Perhaps lower in rev-vdW-DF2, r²SCAN+rVV10, optB88-vdW and RPBE. In the model all sites are alike, and each fragment and top has the best place that was found, so on this face every site can act as the step's edge, and the terraces have no paths of their own. As the precursor lands, a ligand already lets go of much of its hold on the metal, so its binding includes that, and its first barriers aren't those of the whole molecule. Whether a search finds such a form is partly chance, and can make similar precursors' binding differ by over 2 eV. The precursor's carbon has no sink in the model's main runs, so any that stays shuts the face, and limits the growth by assumption. A lack of deposition by the precursor alone, or a window's upper end, is therefore no sign that it's stable. In the other limit, if its carbon can also become graphite with no barrier, which may be too easy, the precursor alone first goes on depositing at 150 °C in rev-vdW-DF2. Near or below the simulated amounts of C*, DFT's layers rebuild the face or react, so their saturation is unsure, and a real face may go on reacting."}, {"member": "Mo(CH2CHCH2)Cp(CO)2", "note": "Perhaps lower in rev-vdW-DF2, r²SCAN+rVV10, optB88-vdW and RPBE. In the model all sites are alike, and each fragment and top has the best place that was found, so on this face every site can act as the step's edge, and the terraces have no paths of their own. As the precursor lands, a ligand already lets go of much of its hold on the metal, so its binding includes that, and its first barriers aren't those of the whole molecule. Whether a search finds such a form is partly chance, and can make similar precursors' binding differ by over 2 eV. The precursor's carbon has no sink in the model's main runs, so any that stays shuts the face, and limits the growth by assumption. A lack of deposition by the precursor alone, or a window's upper end, is therefore no sign that it's stable. In the other limit, if its carbon can also become graphite with no barrier, which may be too easy, the precursor alone first goes on depositing at 150 °C in rev-vdW-DF2. Near or below the simulated amounts of C* and O*, DFT's layers rebuild the face or react, so their saturation is unsure, and a real face may go on reacting."}, {"member": "Mo(CO)6", "note": "Perhaps lower in RPBE. In the model all sites are alike, and each fragment and top has the best place that was found, so on this face every site can act as the step's edge, and the terraces have no paths of their own. The precursor's carbon has no sink in the model's main runs, so any that stays shuts the face, and limits the growth by assumption. A lack of deposition by the precursor alone, or a window's upper end, is therefore no sign that it's stable. Near or below the simulated amounts of C* and O*, DFT's layers rebuild the face or react, so their saturation is unsure, and a real face may go on reacting.", "rev-vdW-DF2": 348.0, "optB88-vdW": 348.0}, {"member": "Mo(N(CH3)2)4", "note": "Perhaps lower in rev-vdW-DF2, r²SCAN+rVV10, optB88-vdW and RPBE. In the model all sites are alike, and each fragment and top has the best place that was found, so on this face every site can act as the step's edge, and the terraces have no paths of their own. The precursor's carbon has no sink in the model's main runs, so any that stays shuts the face, and limits the growth by assumption. A lack of deposition by the precursor alone, or a window's upper end, is therefore no sign that it's stable. In the other limit, if its carbon can also become graphite with no barrier, which may be too easy, the precursor alone first goes on depositing at 300 °C in rev-vdW-DF2. Near or below the simulated amounts of C*, DFT's layers rebuild the face or react, so their saturation is unsure, and a real face may go on reacting."}, {"member": "Mo(PhEt)2", "note": "Perhaps lower in RPBE. In the model all sites are alike, and each fragment and top has the best place that was found, so on this face every site can act as the step's edge, and the terraces have no paths of their own. As the precursor lands, a ligand already lets go of much of its hold on the metal, so its binding includes that, and its first barriers aren't those of the whole molecule. Whether a search finds such a form is partly chance, and can make similar precursors' binding differ by over 2 eV. The precursor's carbon has no sink in the model's main runs, so any that stays shuts the face, and limits the growth by assumption. A lack of deposition by the precursor alone, or a window's upper end, is therefore no sign that it's stable. Near or below the simulated amounts of C*, DFT's layers rebuild the face or react, so their saturation is unsure, and a real face may go on reacting."}, {"member": "MoCp(CO)2(NO)", "note": "Perhaps lower in rev-vdW-DF2, r²SCAN+rVV10 and optB88-vdW. In the model all sites are alike, and each fragment and top has the best place that was found, so on this face every site can act as the step's edge, and the terraces have no paths of their own. The precursor's carbon has no sink in the model's main runs, so any that stays shuts the face, and limits the growth by assumption. A lack of deposition by the precursor alone, or a window's upper end, is therefore no sign that it's stable. In the other limit, if its carbon can also become graphite with no barrier, which may be too easy, the precursor alone first goes on depositing at 525 °C in rev-vdW-DF2. Near or below the simulated amounts of C* and O*, DFT's layers rebuild the face or react, so their saturation is unsure, and a real face may go on reacting."}, {"member": "MoH2Cp2", "note": "Perhaps lower in rev-vdW-DF2, r²SCAN+rVV10, optB88-vdW and RPBE. In the model all sites are alike, and each fragment and top has the best place that was found, so on this face every site can act as the step's edge, and the terraces have no paths of their own. As the precursor lands, a ligand already lets go of much of its hold on the metal, so its binding includes that, and its first barriers aren't those of the whole molecule. Whether a search finds such a form is partly chance, and can make similar precursors' binding differ by over 2 eV. The precursor's carbon has no sink in the model's main runs, so any that stays shuts the face, and limits the growth by assumption. A lack of deposition by the precursor alone, or a window's upper end, is therefore no sign that it's stable. In the other limit, if its carbon can also become graphite with no barrier, which may be too easy, the precursor alone first goes on depositing at 150 °C in rev-vdW-DF2. Near or below the simulated amounts of C*, DFT's layers rebuild the face or react, so their saturation is unsure, and a real face may go on reacting."}, {"member": "MoO2(acac)2", "note": "Perhaps lower in rev-vdW-DF2, r²SCAN+rVV10, optB88-vdW and RPBE. In the model all sites are alike, and each fragment and top has the best place that was found, so on this face every site can act as the step's edge, and the terraces have no paths of their own. As the precursor lands, a ligand already lets go of much of its hold on the metal, so its binding includes that, and its first barriers aren't those of the whole molecule. Whether a search finds such a form is partly chance, and can make similar precursors' binding differ by over 2 eV. The precursor's carbon has no sink in the model's main runs, so any that stays shuts the face, and limits the growth by assumption. A lack of deposition by the precursor alone, or a window's upper end, is therefore no sign that it's stable. In the other limit, if its carbon can also become graphite with no barrier, which may be too easy, the precursor alone first goes on depositing at 500 °C in rev-vdW-DF2. Near or below the simulated amounts of C* and O*, DFT's layers rebuild the face or react, so their saturation is unsure, and a real face may go on reacting."}]}, {"quantity": "the lowest temperature at which the precursor by itself goes on depositing if its carbon can also become graphite with no barrier, in K", "methods_and_checks": ["Our own mean-field simulations of thermal ALD on one face of the film, every 25 °C from 50 to 650 °C, with rate constants from plane-wave DFT: rev-vdW-DF2's structures and vibrations, and each functional's single points. The model has only the film's own surface and buries free carbon only where a quantity says so, so it can miss the decomposition that ends a real window. It assumes that by-products never return, so that an uphill cycle can run, that a dose of Si or B limits itself, and that just one layer of a compound film can react in a cycle, and mixes freely. It also assumes that H and a co-reactant's own species don't crowd the precursor's, though in DFT's layers they do. Many windows rest on that, so a note gives rev-vdW-DF2's value with shared crowding where it differs. Each cycle has its own list of steps, whose choice can change a carbon-bearing precursor's growth hundreds of times, and decide whether there is any. A full layer can jam, since a step's products need their whole size in it, which can give a false lack of growth. Growth can be very sensitive to those sizes: making one residue 7% smaller cut one cycle's a hundredfold, and giving fragments that differ only in H their own sizes, in place of one, moved some onsets by over 200 K, in several functionals alike. Growth counts as the film's where it's near its composition, the precursor doesn't go on depositing with its residues, and no one foreign solid stays favoured, with over one atom a nm² of its foreign elements on the face, through all the doses (in unlimited growth, the precursor's) of the last cycle, or of most of the last ones where they swing. One usually is after some dose, so a real film may be impure. Growth doesn't count as self-limited where a longer dose of the precursor, or of a co-reactant with Al or Zn, was found to raise the deposit steeply, to several layers. All four functionals put every checked deposition from a halide, a carbonyl or RuO4 too far uphill, by about half of its enthalpy's mean size, so a lack of growth, or etching, may be false even where they agree. This model missed our pass mark against published processes (70% of each outcome right, and temperatures within 50 K, better than guessing their median and 75% in order). So did an earlier version, whose cases guided its changes. It ran at its own doses, on flat faces, and is fitted to no case, but wasn't built blind to any. Growth counted, self-limited or not, at any temperature that the paper tried, unless one foreign solid stayed favoured. The figures are rev-vdW-DF2's. Its new cases are too few for a pass. Of 6 processes that grew the metal, it grew it in 3, but all of those are just old cases with one more dose. In 6 that grew an oxide or a nitride, it grew no metal, but nothing else either. For 7 precursors, its temperatures of decomposition were a mean 219 K from the published ones (42% of the absolute temperature; +162 K with its sign), or 120 K (23%; +40 K) if their carbon can become graphite, against 85 K for guessing their median. Many of the published ones are only upper bounds, and one is disputed. On the old cases, which are no test of the changes, it grew the metal in 19 of the 24 that did (RPBE in 4, and rev-vdW-DF2 in 2 if every adsorbate crowds every other), and wrongly in 3 of the 11 that didn't. It was off by 78 K (16%; +58 K) in 18 lowest reported temperatures of growth, against 47 K for guessing, and by 267 K (50%; +255 K) in 8 of decomposition, or 126 K (24%; +37 K) with graphite, against 86 K. Temperatures outside 50 to 650 °C count as those ends, and without graphite 9 of the 15 precursors didn't decompose below 650 °C. Most of the processes that grew the metal burn the ligands of Ru, Rh or Ir, and none confirms the model's growth from a chloride, or of a silicide or an aluminide. The model also missed our pass mark on published processes for Co, Cu, Ni, Pt, W and four nitrides, with no silicide or aluminide among them. They were listed beforehand, but the model was then changed after runs on closely related cycles, and a few weren't calculated. In rev-vdW-DF2 it grew the metal in 13 of 15 that did (7 if every adsorbate crowds every other, and 4 in RPBE), though two of those were only a Cu precursor's own decomposition. The count stayed at 13 until more of nitrogen's steps were added, which made it 14, but that came after these results had been seen, so the gain is no test. It grew the metal in just 2 of 12 more that had been set aside as poorer tests. It grew a conducting nitride in 2 of 10 that did, and only from 450 °C. Of 28 that gave an oxide, another nitride or nothing, it wrongly grew the conductor in 11 (4 with that crowding), and nothing in 14. With O₂ or O₃ as the only co-reactant, all 12 processes of Co, Cu, Ni and W really gave oxides, but it gave the metal in 7. It was off by a mean 122 K (23% of the absolute temperature; +89 K with its sign) in 11 lowest reported temperatures of growth, most of all on the nitrides, against 79 K for guessing their median. In 11 temperatures of decomposition, many only bounds and none on Cu or Ni, it was off by 264 K (51%; +264 K), or 135 K (26%; +84 K) with graphite, against 66 K. Those figures count as 650 °C the 2 that didn't grow below that, and the 7 that didn't decompose (1 with graphite)."], "members": [{"member": "Mo((CH3)3CN)2(N(CH3)2)2", "note": "No temperature can be given in RPBE. With shared crowding, 573 K. In the model all sites are alike, and each fragment and top has the best place that was found, so on this face every site can act as the step's edge, and the terraces have no paths of their own. The precursor's carbon has no sink in the model's main runs, so any that stays shuts the face, and limits the growth by assumption. A lack of deposition by the precursor alone, or a window's upper end, is therefore no sign that it's stable. In the other limit, if its carbon can also become graphite with no barrier, which may be too easy, the precursor alone first goes on depositing at 325 °C in rev-vdW-DF2. Near or below the simulated amounts of C*, DFT's layers rebuild the face or react, so their saturation is unsure, and a real face may go on reacting."}, {"member": "Mo(C6H6)2", "note": "In the model all sites are alike, and each fragment and top has the best place that was found, so on this face every site can act as the step's edge, and the terraces have no paths of their own. As the precursor lands, a ligand already lets go of much of its hold on the metal, so its binding includes that, and its first barriers aren't those of the whole molecule. Whether a search finds such a form is partly chance, and can make similar precursors' binding differ by over 2 eV. The precursor's carbon has no sink in the model's main runs, so any that stays shuts the face, and limits the growth by assumption. A lack of deposition by the precursor alone, or a window's upper end, is therefore no sign that it's stable. In the other limit, if its carbon can also become graphite with no barrier, which may be too easy, the precursor alone first goes on depositing at 150 °C in rev-vdW-DF2. Near or below the simulated amounts of C*, DFT's layers rebuild the face or react, so their saturation is unsure, and a real face may go on reacting.", "r²SCAN+rVV10": 473.0}, {"member": "Mo(CH2CHCH2)Cp(CO)2", "note": "In the model all sites are alike, and each fragment and top has the best place that was found, so on this face every site can act as the step's edge, and the terraces have no paths of their own. As the precursor lands, a ligand already lets go of much of its hold on the metal, so its binding includes that, and its first barriers aren't those of the whole molecule. Whether a search finds such a form is partly chance, and can make similar precursors' binding differ by over 2 eV. The precursor's carbon has no sink in the model's main runs, so any that stays shuts the face, and limits the growth by assumption. A lack of deposition by the precursor alone, or a window's upper end, is therefore no sign that it's stable. In the other limit, if its carbon can also become graphite with no barrier, which may be too easy, the precursor alone first goes on depositing at 150 °C in rev-vdW-DF2. Near or below the simulated amounts of C* and O*, DFT's layers rebuild the face or react, so their saturation is unsure, and a real face may go on reacting."}, {"member": "Mo(CO)6", "note": "Perhaps lower in RPBE. In the model all sites are alike, and each fragment and top has the best place that was found, so on this face every site can act as the step's edge, and the terraces have no paths of their own. The precursor's carbon has no sink in the model's main runs, so any that stays shuts the face, and limits the growth by assumption. A lack of deposition by the precursor alone, or a window's upper end, is therefore no sign that it's stable. Near or below the simulated amounts of C* and O*, DFT's layers rebuild the face or react, so their saturation is unsure, and a real face may go on reacting."}, {"member": "Mo(N(CH3)2)4", "note": "No temperature can be given in RPBE. In the model all sites are alike, and each fragment and top has the best place that was found, so on this face every site can act as the step's edge, and the terraces have no paths of their own. The precursor's carbon has no sink in the model's main runs, so any that stays shuts the face, and limits the growth by assumption. A lack of deposition by the precursor alone, or a window's upper end, is therefore no sign that it's stable. In the other limit, if its carbon can also become graphite with no barrier, which may be too easy, the precursor alone first goes on depositing at 300 °C in rev-vdW-DF2. Near or below the simulated amounts of C*, DFT's layers rebuild the face or react, so their saturation is unsure, and a real face may go on reacting.", "rev-vdW-DF2": 573.0, "r²SCAN+rVV10": 573.0, "optB88-vdW": 573.0}, {"member": "Mo(PhEt)2", "note": "Perhaps lower in RPBE. In the model all sites are alike, and each fragment and top has the best place that was found, so on this face every site can act as the step's edge, and the terraces have no paths of their own. As the precursor lands, a ligand already lets go of much of its hold on the metal, so its binding includes that, and its first barriers aren't those of the whole molecule. Whether a search finds such a form is partly chance, and can make similar precursors' binding differ by over 2 eV. The precursor's carbon has no sink in the model's main runs, so any that stays shuts the face, and limits the growth by assumption. A lack of deposition by the precursor alone, or a window's upper end, is therefore no sign that it's stable. Near or below the simulated amounts of C*, DFT's layers rebuild the face or react, so their saturation is unsure, and a real face may go on reacting."}, {"member": "MoCp(CO)2(NO)", "note": "In the model all sites are alike, and each fragment and top has the best place that was found, so on this face every site can act as the step's edge, and the terraces have no paths of their own. The precursor's carbon has no sink in the model's main runs, so any that stays shuts the face, and limits the growth by assumption. A lack of deposition by the precursor alone, or a window's upper end, is therefore no sign that it's stable. In the other limit, if its carbon can also become graphite with no barrier, which may be too easy, the precursor alone first goes on depositing at 525 °C in rev-vdW-DF2. Near or below the simulated amounts of C* and O*, DFT's layers rebuild the face or react, so their saturation is unsure, and a real face may go on reacting.", "rev-vdW-DF2": 798.0, "r²SCAN+rVV10": 873.0, "optB88-vdW": 798.0, "RPBE": 673.0}, {"member": "MoH2Cp2", "note": "In the model all sites are alike, and each fragment and top has the best place that was found, so on this face every site can act as the step's edge, and the terraces have no paths of their own. As the precursor lands, a ligand already lets go of much of its hold on the metal, so its binding includes that, and its first barriers aren't those of the whole molecule. Whether a search finds such a form is partly chance, and can make similar precursors' binding differ by over 2 eV. The precursor's carbon has no sink in the model's main runs, so any that stays shuts the face, and limits the growth by assumption. A lack of deposition by the precursor alone, or a window's upper end, is therefore no sign that it's stable. In the other limit, if its carbon can also become graphite with no barrier, which may be too easy, the precursor alone first goes on depositing at 150 °C in rev-vdW-DF2. Near or below the simulated amounts of C*, DFT's layers rebuild the face or react, so their saturation is unsure, and a real face may go on reacting.", "r²SCAN+rVV10": 473.0}, {"member": "MoO2(acac)2", "note": "In the model all sites are alike, and each fragment and top has the best place that was found, so on this face every site can act as the step's edge, and the terraces have no paths of their own. As the precursor lands, a ligand already lets go of much of its hold on the metal, so its binding includes that, and its first barriers aren't those of the whole molecule. Whether a search finds such a form is partly chance, and can make similar precursors' binding differ by over 2 eV. The precursor's carbon has no sink in the model's main runs, so any that stays shuts the face, and limits the growth by assumption. A lack of deposition by the precursor alone, or a window's upper end, is therefore no sign that it's stable. In the other limit, if its carbon can also become graphite with no barrier, which may be too easy, the precursor alone first goes on depositing at 500 °C in rev-vdW-DF2. Near or below the simulated amounts of C* and O*, DFT's layers rebuild the face or react, so their saturation is unsure, and a real face may go on reacting.", "rev-vdW-DF2": 773.0, "r²SCAN+rVV10": 823.0, "optB88-vdW": 773.0, "RPBE": 698.0}]}, {"quantity": "the width of the film's window of self-limited growth up to 400 °C, in K (25 for each temperature in it)", "methods_and_checks": ["Our own mean-field simulations of thermal ALD on one face of the film, every 25 °C from 50 to 650 °C, with rate constants from plane-wave DFT: rev-vdW-DF2's structures and vibrations, and each functional's single points. The model has only the film's own surface and buries free carbon only where a quantity says so, so it can miss the decomposition that ends a real window. It assumes that by-products never return, so that an uphill cycle can run, that a dose of Si or B limits itself, and that just one layer of a compound film can react in a cycle, and mixes freely. It also assumes that H and a co-reactant's own species don't crowd the precursor's, though in DFT's layers they do. Many windows rest on that, so a note gives rev-vdW-DF2's value with shared crowding where it differs. Each cycle has its own list of steps, whose choice can change a carbon-bearing precursor's growth hundreds of times, and decide whether there is any. A full layer can jam, since a step's products need their whole size in it, which can give a false lack of growth. Growth can be very sensitive to those sizes: making one residue 7% smaller cut one cycle's a hundredfold, and giving fragments that differ only in H their own sizes, in place of one, moved some onsets by over 200 K, in several functionals alike. Growth counts as the film's where it's near its composition, the precursor doesn't go on depositing with its residues, and no one foreign solid stays favoured, with over one atom a nm² of its foreign elements on the face, through all the doses (in unlimited growth, the precursor's) of the last cycle, or of most of the last ones where they swing. One usually is after some dose, so a real film may be impure. Growth doesn't count as self-limited where a longer dose of the precursor, or of a co-reactant with Al or Zn, was found to raise the deposit steeply, to several layers. All four functionals put every checked deposition from a halide, a carbonyl or RuO4 too far uphill, by about half of its enthalpy's mean size, so a lack of growth, or etching, may be false even where they agree. This model missed our pass mark against published processes (70% of each outcome right, and temperatures within 50 K, better than guessing their median and 75% in order). So did an earlier version, whose cases guided its changes. It ran at its own doses, on flat faces, and is fitted to no case, but wasn't built blind to any. Growth counted, self-limited or not, at any temperature that the paper tried, unless one foreign solid stayed favoured. The figures are rev-vdW-DF2's. Its new cases are too few for a pass. Of 6 processes that grew the metal, it grew it in 3, but all of those are just old cases with one more dose. In 6 that grew an oxide or a nitride, it grew no metal, but nothing else either. For 7 precursors, its temperatures of decomposition were a mean 219 K from the published ones (42% of the absolute temperature; +162 K with its sign), or 120 K (23%; +40 K) if their carbon can become graphite, against 85 K for guessing their median. Many of the published ones are only upper bounds, and one is disputed. On the old cases, which are no test of the changes, it grew the metal in 19 of the 24 that did (RPBE in 4, and rev-vdW-DF2 in 2 if every adsorbate crowds every other), and wrongly in 3 of the 11 that didn't. It was off by 78 K (16%; +58 K) in 18 lowest reported temperatures of growth, against 47 K for guessing, and by 267 K (50%; +255 K) in 8 of decomposition, or 126 K (24%; +37 K) with graphite, against 86 K. Temperatures outside 50 to 650 °C count as those ends, and without graphite 9 of the 15 precursors didn't decompose below 650 °C. Most of the processes that grew the metal burn the ligands of Ru, Rh or Ir, and none confirms the model's growth from a chloride, or of a silicide or an aluminide. The model also missed our pass mark on published processes for Co, Cu, Ni, Pt, W and four nitrides, with no silicide or aluminide among them. They were listed beforehand, but the model was then changed after runs on closely related cycles, and a few weren't calculated. In rev-vdW-DF2 it grew the metal in 13 of 15 that did (7 if every adsorbate crowds every other, and 4 in RPBE), though two of those were only a Cu precursor's own decomposition. The count stayed at 13 until more of nitrogen's steps were added, which made it 14, but that came after these results had been seen, so the gain is no test. It grew the metal in just 2 of 12 more that had been set aside as poorer tests. It grew a conducting nitride in 2 of 10 that did, and only from 450 °C. Of 28 that gave an oxide, another nitride or nothing, it wrongly grew the conductor in 11 (4 with that crowding), and nothing in 14. With O₂ or O₃ as the only co-reactant, all 12 processes of Co, Cu, Ni and W really gave oxides, but it gave the metal in 7. It was off by a mean 122 K (23% of the absolute temperature; +89 K with its sign) in 11 lowest reported temperatures of growth, most of all on the nitrides, against 79 K for guessing their median. In 11 temperatures of decomposition, many only bounds and none on Cu or Ni, it was off by 264 K (51%; +264 K), or 135 K (26%; +84 K) with graphite, against 66 K. Those figures count as 650 °C the 2 that didn't grow below that, and the 7 that didn't decompose (1 with graphite)."], "members": [{"member": "Mo((CH3)3CN)2(N(CH3)2)2", "note": "With shared crowding, 0 K. The precursor's own deposition leaves 0 K of rev-vdW-DF2's window if its carbon can also become graphite with no barrier. At 375 °C rev-vdW-DF2 favours solid MoC after Mo((CH3)3CN)2(N(CH3)2)2, by 0.28 eV an atom; and MoO2 after H2O, by 0.39 eV an atom. The model keeps such atoms on top, for another dose to remove, so a real film may be less pure, or that solid. In the model all sites are alike, and each fragment and top has the best place that was found, so on this face every site can act as the step's edge, and the terraces have no paths of their own. The precursor's carbon has no sink in the model's main runs, so any that stays shuts the face, and limits the growth by assumption. A lack of deposition by the precursor alone, or a window's upper end, is therefore no sign that it's stable. In the other limit, if its carbon can also become graphite with no barrier, which may be too easy, the precursor alone first goes on depositing at 325 °C in rev-vdW-DF2. Near or below the simulated amounts of C* and O*, DFT's layers rebuild the face or react, so their saturation is unsure, and a real face may go on reacting.", "rev-vdW-DF2": 75.0, "r²SCAN+rVV10": 50.0, "optB88-vdW": 75.0, "RPBE": 0.0}, {"member": "Mo(C6H6)2", "note": "With shared crowding, 0 K. The precursor's own deposition leaves 0 K of rev-vdW-DF2's window if its carbon can also become graphite with no barrier. At 375 °C rev-vdW-DF2 favours solid C after Mo(C6H6)2, by 0.42 eV an atom; and MoO2 after H2O, by 0.38 eV an atom. The model keeps such atoms on top, for another dose to remove, so a real film may be less pure, or that solid. In the model all sites are alike, and each fragment and top has the best place that was found, so on this face every site can act as the step's edge, and the terraces have no paths of their own. As the precursor lands, a ligand already lets go of much of its hold on the metal, so its binding includes that, and its first barriers aren't those of the whole molecule. Whether a search finds such a form is partly chance, and can make similar precursors' binding differ by over 2 eV. The precursor's carbon has no sink in the model's main runs, so any that stays shuts the face, and limits the growth by assumption. A lack of deposition by the precursor alone, or a window's upper end, is therefore no sign that it's stable. In the other limit, if its carbon can also become graphite with no barrier, which may be too easy, the precursor alone first goes on depositing at 150 °C in rev-vdW-DF2. Such swings need the model's uniform layer, and may not be real. Near or below the simulated amounts of C* and O*, DFT's layers rebuild the face or react, so their saturation is unsure, and a real face may go on reacting.", "r²SCAN+rVV10": 75.0, "RPBE": 0.0}, {"member": "Mo(CH2CHCH2)Cp(CO)2", "note": "With shared crowding, 0 K. The precursor's own deposition leaves 75 K of rev-vdW-DF2's window if its carbon can also become graphite with no barrier. At 375 °C rev-vdW-DF2 favours solid C after Mo(CH2CHCH2)Cp(CO)2, by 0.56 eV an atom; and MoO2 after H2O, by 0.38 eV an atom. The model keeps such atoms on top, for another dose to remove, so a real film may be less pure, or that solid. In the model all sites are alike, and each fragment and top has the best place that was found, so on this face every site can act as the step's edge, and the terraces have no paths of their own. As the precursor lands, a ligand already lets go of much of its hold on the metal, so its binding includes that, and its first barriers aren't those of the whole molecule. Whether a search finds such a form is partly chance, and can make similar precursors' binding differ by over 2 eV. The precursor's carbon has no sink in the model's main runs, so any that stays shuts the face, and limits the growth by assumption. A lack of deposition by the precursor alone, or a window's upper end, is therefore no sign that it's stable. In the other limit, if its carbon can also become graphite with no barrier, which may be too easy, the precursor alone first goes on depositing at 150 °C in rev-vdW-DF2. Near or below the simulated amounts of C* and O*, DFT's layers rebuild the face or react, so their saturation is unsure, and a real face may go on reacting.", "r²SCAN+rVV10": 75.0, "RPBE": 50.0}, {"member": "Mo(CO)6", "note": "In the model all sites are alike, and each fragment and top has the best place that was found, so on this face every site can act as the step's edge, and the terraces have no paths of their own. The precursor's carbon has no sink in the model's main runs, so any that stays shuts the face, and limits the growth by assumption. A lack of deposition by the precursor alone, or a window's upper end, is therefore no sign that it's stable. Only thresholds tell the two apart, so it may still rise in step with the dose. Near or below the simulated amounts of C* and O*, DFT's layers rebuild the face or react, so their saturation is unsure, and a real face may go on reacting.", "rev-vdW-DF2": 0.0, "r²SCAN+rVV10": 0.0, "optB88-vdW": 0.0, "RPBE": 0.0}, {"member": "Mo(N(CH3)2)4", "note": "With shared crowding, 0 K. The precursor's own deposition leaves 0 K of rev-vdW-DF2's window if its carbon can also become graphite with no barrier. At 375 °C rev-vdW-DF2 favours solid MoC after Mo(N(CH3)2)4, by 0.31 eV an atom; and MoO2 after H2O, by 0.38 eV an atom. The model keeps such atoms on top, for another dose to remove, so a real film may be less pure, or that solid. In the model all sites are alike, and each fragment and top has the best place that was found, so on this face every site can act as the step's edge, and the terraces have no paths of their own. The precursor's carbon has no sink in the model's main runs, so any that stays shuts the face, and limits the growth by assumption. A lack of deposition by the precursor alone, or a window's upper end, is therefore no sign that it's stable. In the other limit, if its carbon can also become graphite with no barrier, which may be too easy, the precursor alone first goes on depositing at 300 °C in rev-vdW-DF2. Near or below the simulated amounts of C* and O*, DFT's layers rebuild the face or react, so their saturation is unsure, and a real face may go on reacting.", "rev-vdW-DF2": 75.0, "r²SCAN+rVV10": 25.0, "optB88-vdW": 75.0, "RPBE": 0.0}, {"member": "Mo(PhEt)2", "note": "With shared crowding, 0 K. The precursor's own deposition leaves 0 K of rev-vdW-DF2's window if its carbon can also become graphite with no barrier. At 375 °C rev-vdW-DF2 favours solid MoC after Mo(PhEt)2, by 0.31 eV an atom; and MoO2 after H2O, by 0.38 eV an atom. The model keeps such atoms on top, for another dose to remove, so a real film may be less pure, or that solid. In the model all sites are alike, and each fragment and top has the best place that was found, so on this face every site can act as the step's edge, and the terraces have no paths of their own. As the precursor lands, a ligand already lets go of much of its hold on the metal, so its binding includes that, and its first barriers aren't those of the whole molecule. Whether a search finds such a form is partly chance, and can make similar precursors' binding differ by over 2 eV. The precursor's carbon has no sink in the model's main runs, so any that stays shuts the face, and limits the growth by assumption. A lack of deposition by the precursor alone, or a window's upper end, is therefore no sign that it's stable. Growth counts as self-limited at 325 to 350 °C in RPBE, though it's unlimited at a lower temperature. Only thresholds tell the two apart, so it may still rise in step with the dose. Near or below the simulated amounts of C* and O*, DFT's layers rebuild the face or react, so their saturation is unsure, and a real face may go on reacting.", "r²SCAN+rVV10": 50.0, "optB88-vdW": 25.0, "RPBE": 0.0}, {"member": "MoCl4", "note": "In the model all sites are alike, and each fragment and top has the best place that was found, so on this face every site can act as the step's edge, and the terraces have no paths of their own. Near or below the simulated amounts of O*, DFT's layers rebuild the face or react, so their saturation is unsure, and a real face may go on reacting.", "rev-vdW-DF2": 0.0, "r²SCAN+rVV10": 0.0, "optB88-vdW": 0.0, "RPBE": 0.0}, {"member": "MoCl5", "note": "In the model all sites are alike, and each fragment and top has the best place that was found, so on this face every site can act as the step's edge, and the terraces have no paths of their own. Up to 400 °C the film is etched as MoCl4 in only some functionals (250 to 400 °C in RPBE), so that may be their error. Near or below the simulated amounts of O*, DFT's layers rebuild the face or react, so their saturation is unsure, and a real face may go on reacting.", "rev-vdW-DF2": 0.0, "r²SCAN+rVV10": 0.0, "optB88-vdW": 0.0, "RPBE": 0.0}, {"member": "MoCp(CO)2(NO)", "note": "With shared crowding, 0 K. At 375 °C rev-vdW-DF2 favours solid C after MoCp(CO)2(NO), by 0.77 eV an atom; and MoO2 after H2O, by 0.38 eV an atom. The model keeps such atoms on top, for another dose to remove, so a real film may be less pure, or that solid. In the model all sites are alike, and each fragment and top has the best place that was found, so on this face every site can act as the step's edge, and the terraces have no paths of their own. The precursor's carbon has no sink in the model's main runs, so any that stays shuts the face, and limits the growth by assumption. A lack of deposition by the precursor alone, or a window's upper end, is therefore no sign that it's stable. In the other limit, if its carbon can also become graphite with no barrier, which may be too easy, the precursor alone first goes on depositing at 525 °C in rev-vdW-DF2. Near or below the simulated amounts of C* and O*, DFT's layers rebuild the face or react, so their saturation is unsure, and a real face may go on reacting.", "r²SCAN+rVV10": 50.0, "RPBE": 50.0}, {"member": "MoF6", "note": "In the model all sites are alike, and each fragment and top has the best place that was found, so on this face every site can act as the step's edge, and the terraces have no paths of their own. At 225 °C in RPBE the cycles don't settle, but swing, and their mean is given. Such swings need the model's uniform layer, and may not be real. Up to 400 °C the film is etched as MoF5 in only some functionals (250 to 375 °C in RPBE), so that may be their error. Up to 400 °C the film is etched as MoF4 in only some functionals (400 °C in RPBE), so that may be their error. Near or below the simulated amounts of O*, DFT's layers rebuild the face or react, so their saturation is unsure, and a real face may go on reacting.", "rev-vdW-DF2": 0.0, "r²SCAN+rVV10": 0.0, "optB88-vdW": 0.0, "RPBE": 0.0}, {"member": "MoH2Cp2", "note": "With shared crowding, 0 K. The precursor's own deposition leaves 0 K of rev-vdW-DF2's window if its carbon can also become graphite with no barrier. At 375 °C rev-vdW-DF2 favours solid C after MoH2Cp2, by 0.64 eV an atom; and MoO2 after H2O, by 0.38 eV an atom. The model keeps such atoms on top, for another dose to remove, so a real film may be less pure, or that solid. In the model all sites are alike, and each fragment and top has the best place that was found, so on this face every site can act as the step's edge, and the terraces have no paths of their own. As the precursor lands, a ligand already lets go of much of its hold on the metal, so its binding includes that, and its first barriers aren't those of the whole molecule. Whether a search finds such a form is partly chance, and can make similar precursors' binding differ by over 2 eV. The precursor's carbon has no sink in the model's main runs, so any that stays shuts the face, and limits the growth by assumption. A lack of deposition by the precursor alone, or a window's upper end, is therefore no sign that it's stable. In the other limit, if its carbon can also become graphite with no barrier, which may be too easy, the precursor alone first goes on depositing at 150 °C in rev-vdW-DF2. Near or below the simulated amounts of C* and O*, DFT's layers rebuild the face or react, so their saturation is unsure, and a real face may go on reacting.", "r²SCAN+rVV10": 75.0, "RPBE": 25.0}, {"member": "MoO2(acac)2", "note": "In the model all sites are alike, and each fragment and top has the best place that was found, so on this face every site can act as the step's edge, and the terraces have no paths of their own. As the precursor lands, a ligand already lets go of much of its hold on the metal, so its binding includes that, and its first barriers aren't those of the whole molecule. Whether a search finds such a form is partly chance, and can make similar precursors' binding differ by over 2 eV. The precursor's carbon has no sink in the model's main runs, so any that stays shuts the face, and limits the growth by assumption. A lack of deposition by the precursor alone, or a window's upper end, is therefore no sign that it's stable. In the other limit, if its carbon can also become graphite with no barrier, which may be too easy, the precursor alone first goes on depositing at 500 °C in rev-vdW-DF2. Near or below the simulated amounts of C* and O*, DFT's layers rebuild the face or react, so their saturation is unsure, and a real face may go on reacting.", "rev-vdW-DF2": 0.0, "r²SCAN+rVV10": 0.0, "optB88-vdW": 0.0, "RPBE": 0.0}, {"member": "MoO2Br2", "note": "In the model all sites are alike, and each fragment and top has the best place that was found, so on this face every site can act as the step's edge, and the terraces have no paths of their own. Near or below the simulated amounts of O*, DFT's layers rebuild the face or react, so their saturation is unsure, and a real face may go on reacting.", "rev-vdW-DF2": 0.0, "r²SCAN+rVV10": 0.0, "optB88-vdW": 0.0, "RPBE": 0.0}, {"member": "MoO2Cl2", "note": "In the model all sites are alike, and each fragment and top has the best place that was found, so on this face every site can act as the step's edge, and the terraces have no paths of their own. Near or below the simulated amounts of O*, DFT's layers rebuild the face or react, so their saturation is unsure, and a real face may go on reacting.", "rev-vdW-DF2": 0.0, "r²SCAN+rVV10": 0.0, "optB88-vdW": 0.0, "RPBE": 0.0}, {"member": "MoO2I2", "note": "In the model all sites are alike, and each fragment and top has the best place that was found, so on this face every site can act as the step's edge, and the terraces have no paths of their own. MoO3 leaves as fast as its vapour pressure in the model allows at 650 °C in rev-vdW-DF2. That rate is an upper bound, and the pressure can be several powers of ten off, so any etching, onset or end of growth there is unsure. In rev-vdW-DF2 MoO2I2's dose is over 10,000 times its vapour pressure at 50 to 75 °C, so it would probably just condense there. The model doesn't let it, so any growth there may be false. Near or below the simulated amounts of O*, DFT's layers rebuild the face or react, so their saturation is unsure, and a real face may go on reacting.", "rev-vdW-DF2": 0.0, "r²SCAN+rVV10": 0.0, "optB88-vdW": 0.0, "RPBE": 0.0}, {"member": "MoOCl4", "note": "In the model all sites are alike, and each fragment and top has the best place that was found, so on this face every site can act as the step's edge, and the terraces have no paths of their own. Up to 400 °C the film is etched as MoO2Cl2 in only some functionals (200 °C in RPBE), so that may be their error. Up to 400 °C the film is etched as MoOCl3 in only some functionals (225 to 400 °C in RPBE), so that may be their error. Near or below the simulated amounts of O*, DFT's layers rebuild the face or react, so their saturation is unsure, and a real face may go on reacting.", "rev-vdW-DF2": 0.0, "r²SCAN+rVV10": 0.0, "optB88-vdW": 0.0, "RPBE": 0.0}]}]}